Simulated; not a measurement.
{"material": "R3m Sb₂TeSe₂(0001) on Fm-3m HfO₂(111)", "family": "junctions of semiconductors and insulators", "design": {"substrate": "HfO2 Fm-3m", "film": "Sb2TeSe2", "fit": 1}, "method": "One abrupt interface between two stoichiometric slabs in vacuum, at 0 K, with the film strained to the substrate. Indices are on the axes of each space group's standard setting. Each crystal was relaxed beforehand in r²SCAN+rVV10 in VASP. The learned potential PET-MAD ranked its faces and endings, and with D3 chose the arrangement, and but for magnetic metals and some other magnets set the film's thinning and inner displacements and each slab's far face, which DFT holds as they are. r²SCAN+rVV10 in our DFT code (PAW, 480 eV, dipole correction) relaxed up to 6 Å on each side of the interface, and the same atoms of each slab alone, for up to three pairs of endings. The values are those of the pair with the highest work of separation less the cost of its two cuts, which is the potential's less what the bare slabs gain in DFT. Band edges are those of the unstrained bulk crystals in HSE06, plus any spin–orbit shift, lined up by the atoms' potentials in each slab's middle, and followed to the interface along any field there. The spin–orbit shifts of Sb₂TeSe₂ are HSE06's own, on that build. They're how far the whole zone's edges move, against the mean potential, when the coupling is turned on. The spin–orbit shifts of HfO₂ are from r²SCAN in VASP. A bare slab's levels follow its field only until a band edge reaches the Fermi level, but the dipole follows it all the way, as the joined cell's levels do.", "check_against_measurements": {"summary": "The valence offsets were compared with published measurements on 103 pairs, whatever face was measured, and the conduction offsets on 40, many of them derived from measured gaps. They were 0.91 and 0.93 eV off (root mean square). Half of the valence offsets were within 0.38 eV, but 19 missed by over 1 eV, and the worst by 3.9 eV. Sorted afterwards, those with a face that is said to be made neutral by a partly filled plane, or with a warning of a field, did no better than predicting no change, and those with a gap of over 6 eV were about 1.2 eV off. The work and the dipole are unchecked. About a fifth of the library was added after this comparison: most of its magnets, ordered alloys and semimetals, every crystal of over 24 atoms, and those with Pr, Nd or a noble gas.", "properties": {"valence offset": {"bar": "missed, with a mean error in a change of 0.92 eV, against a bar of 0.35 and 1.76 for predicting no change", "least_change_taken_as_resolved": "0.95 eV"}, "conduction offset": {"bar": "missed, with a mean error in a change of 0.70 eV, against a bar of 0.35 and 1.42 for predicting no change", "least_change_taken_as_resolved": "0.95 eV"}}}, "known_limit": "Our DFT code often warns that a k-mesh, which is shifted off Γ, lacks the crystal's symmetry. For 107 bulk crystals with that warning, the HSE06 gaps were within 0.1 eV of VASP's. Its effect on the slabs is untested.", "warnings": ["Nothing tests how far the two crystals would react in time, or whether this interface could be grown. Other faces, endings or oxygen contents can give very different values."], "caution": "Some of these results are doubtful; see the notes after them.", "substrate": {"formula": "HfO2", "space_group": "Fm-3m", "lattice_lengths_A": [5.038, 5.038, 5.038], "face": "(111)", "cells_in_the_ending": 1, "outer_planes_before_relaxing": "O, Hf at 0.7 Å, O at 1.5 Å, O at 2.9 Å", "on_the_relaxed_bare_face": "each element's outermost atom lies at a depth of 0.0 Å for O and 0.8 Å for Hf", "hse06_gap_eV": 5.43, "r2scan_rvv10_gap_without_spin_orbit_coupling_eV": 4.29, "spin_orbit_coupling_included": true, "bare_ionisation_energy_eV": 7.86, "bare_electron_affinity_eV": 2.43}, "film": {"formula": "Sb2TeSe2", "space_group": "R3m", "lattice_lengths_A": [4.113, 4.113, 29.757], "face": "(0001)", "cells_in_the_ending": 1, "outer_planes_before_relaxing": "Te, Sb at 1.8 Å", "on_the_relaxed_bare_face": "each element's outermost atom lies at a depth of 0.0 Å for Te, 1.8 Å for Sb and 3.6 Å for Se", "note": "The lattice lengths are the unstrained crystal's, and the bare levels the strained film's.", "hse06_gap_eV": 0.33, "r2scan_rvv10_gap_without_spin_orbit_coupling_eV": 0.57, "spin_orbit_coupling_included": true, "bare_ionisation_energy_eV": null, "bare_electron_affinity_eV": null}, "fit": "3 cells of Sb₂TeSe₂(0001) on 4 of HfO₂(111), with [1-100] along [10-1], in 44.0 Å² and 129 atoms; the film is strained by +0.0% and +0.0% in the plane and +0.3% along its normal", "values": {"valence_offset_eV": 2.94, "conduction_offset_eV": -2.16, "work_of_separation_J_per_m2": 0.31, "shortest_distance_across_A": 3.2, "interface_dipole_eV": 0.03, "alignment": "straddling (type I), with the lower conduction edge in Sb₂TeSe₂ and the higher valence edge in Sb₂TeSe₂"}, "standard_errors": {"valence_offset_eV": 0.12, "conduction_offset_eV": 0.12, "interface_dipole_eV": 0.12}, "definitions": {"valence_offset_eV": "The film's valence edge less the substrate's.", "conduction_offset_eV": "The film's conduction edge less the substrate's.", "work_of_separation_J_per_m2": "The energy to part the interface into two relaxed slabs, with the film still strained.", "shortest_distance_across_A": "The shortest distance between an atom of the substrate and one of the film.", "interface_dipole_eV": "How far joining raises the film's levels against the substrate's, from where a common vacuum level puts them.", "standard_errors": "Rough allowances for tied endings, a field in a slab, charge in r²SCAN's bands or a semimetal's gap on the k-mesh. They aren't statistical, and leave out the method's own error."}, "search": ["the learned potential PET-MAD, with D3's dispersion, relaxed 32 placings, and has a work of separation of 0.34 J/m² for this one", "HfO₂ ends, before relaxing and in one cell of its face, in O, Hf at 0.7 Å, O at 1.5 Å, O at 2.9 Å", "Sb₂TeSe₂ ends, before relaxing and in one cell of its face, in Te, Sb at 1.8 Å"], "other_endings": [], "bonding": "shortest distance across 3.20 Å (Te–O, the film's atom first); contacts within 1.17 times their covalent radii and 0.7 Å of both atoms' shortest: none", "structure": {"cell_A": [[7.125, 0.0, 0.0], [-3.562, 6.17, 0.0], [0.0, 0.0, 64.0]], "symbols": "O Hf O O Hf O O Hf O O Hf O O Hf O O Hf O O Hf O O Hf O O Hf O O Hf O O Hf O O Hf O O Hf O O Hf O O Hf O O Hf O O Hf O O Hf O O Hf O O Hf O O Hf O O Hf O O Hf O O Hf O O Hf O O Hf O O Hf O O Hf O Se Sb Se Sb Te Se Sb Se Sb Te Se Sb Se Sb Te Se Sb Se Sb Te Se Sb Se Sb Te Se Sb Se Sb Te Se Sb Se Sb Te Se Sb Se Sb Te Se Sb Se Sb Te", "substrate_atoms": 84, "positions_from_the_learned_potential_A": [[0.0, 2.06, 7.53], [3.56, 6.16, 8.33], [1.78, 1.03, 9.06], [3.56, 6.17, 10.47], [1.78, 1.03, 11.21], [-0.0, 2.06, 11.94], [1.78, 1.03, 13.4], [0.0, 2.06, 14.13], [-0.0, 0.0, 14.86], [0.0, 2.06, 16.31], [-0.0, 0.0, 17.04], [1.78, 1.03, 17.77], [-0.0, 0.0, 19.22], [1.78, 1.03, 19.95], [0.0, 2.06, 20.67], [1.81, 1.04, 22.16], [-0.0, 2.06, 22.86], [0.0, 0.01, 23.57], [-0.01, 2.0, 25.05], [7.11, 0.0, 25.72], [1.85, 1.07, 26.58], [-1.78, 5.14, 7.53], [5.34, 3.08, 8.33], [0.0, 4.11, 9.06], [5.34, 3.08, 10.47], [-0.01, 4.11, 11.21], [-1.78, 5.14, 11.94], [-0.0, 4.11, 13.4], [-1.78, 5.14, 14.13], [-1.78, 3.09, 14.86], [-1.78, 5.14, 16.31], [-1.78, 3.09, 17.04], [-0.0, 4.11, 17.77], [-1.78, 3.09, 19.22], [-0.0, 4.11, 19.95], [-1.78, 5.14, 20.67], [0.0, 4.12, 22.12], [-1.78, 5.14, 22.86], [-1.74, 3.11, 23.63], [-1.84, 5.17, 25.05], [5.32, 3.08, 25.74], [-0.0, 4.12, 26.49], [3.56, 2.06, 7.53], [-0.0, 6.16, 8.33], [5.34, 1.03, 9.06], [0.0, 6.17, 10.47], [5.34, 1.03, 11.21], [3.56, 2.06, 11.94], [5.34, 1.03, 13.4], [3.56, 2.06, 14.13], [3.56, 0.0, 14.86], [3.56, 2.06, 16.31], [3.56, 0.0, 17.04], [5.34, 1.03, 17.77], [3.56, 0.0, 19.22], [5.34, 1.03, 19.95], [3.56, 2.06, 20.67], [5.32, 1.04, 22.16], [3.56, 2.06, 22.84], [-0.01, 6.12, 23.64], [3.57, 2.06, 24.97], [3.56, 0.02, 25.75], [5.29, 1.05, 26.59], [1.78, 5.14, 7.53], [1.78, 3.08, 8.33], [3.56, 4.11, 9.06], [1.78, 3.08, 10.47], [3.56, 4.11, 11.21], [1.78, 5.14, 11.94], [3.56, 4.11, 13.4], [1.78, 5.14, 14.13], [1.78, 3.09, 14.86], [1.78, 5.14, 16.31], [1.78, 3.09, 17.04], [3.56, 4.11, 17.77], [1.78, 3.09, 19.22], [3.56, 4.11, 19.95], [1.78, 5.14, 20.67], [3.56, 4.09, 22.16], [1.77, 5.13, 22.86], [1.74, 3.1, 23.64], [1.83, 5.17, 25.04], [1.8, 3.08, 25.75], [3.55, 4.04, 26.59], [-2.15, 3.86, 56.47], [2.6, 3.86, 54.97], [-3.33, 5.92, 53.14], [-2.15, 3.86, 51.29], [-0.96, 5.92, 49.52], [-3.34, 5.92, 46.51], [-2.15, 3.86, 45.0], [-0.97, 5.92, 43.19], [-3.34, 5.92, 41.34], [-2.15, 3.86, 39.57], [-0.97, 5.92, 36.57], [-3.34, 5.92, 35.06], [-2.15, 3.87, 33.26], [-0.98, 1.81, 31.38], [-3.35, 5.93, 29.64], [1.41, 5.92, 56.47], [-0.96, 5.92, 54.97], [3.79, 1.81, 53.14], [1.41, 5.92, 51.29], [-0.96, 1.81, 49.52], [3.78, 1.81, 46.51], [1.41, 5.92, 45.0], [-0.97, 1.81, 43.19], [3.78, 1.81, 41.34], [1.41, 5.92, 39.57], [-0.97, 1.81, 36.57], [3.79, 1.81, 35.06], [1.4, 5.92, 33.26], [2.59, 3.86, 31.38], [3.78, 1.82, 29.64], [1.41, 1.81, 56.47], [-0.96, 1.81, 54.97], [0.23, 3.87, 53.14], [1.41, 1.81, 51.29], [2.6, 3.86, 49.52], [0.22, 3.87, 46.51], [1.41, 1.81, 45.0], [2.6, 3.86, 43.19], [0.22, 3.86, 41.34], [1.41, 1.81, 39.57], [2.6, 3.87, 36.57], [0.22, 3.86, 35.06], [1.42, 1.81, 33.25], [-0.96, 5.93, 31.38], [0.23, 3.86, 29.66]], "relaxed_positions_A": [[0.0, 2.06, 7.53], [3.56, 6.16, 8.33], [1.78, 1.03, 9.06], [3.56, 6.17, 10.47], [1.78, 1.03, 11.21], [-0.0, 2.06, 11.94], [1.78, 1.03, 13.4], [0.0, 2.06, 14.13], [0.0, 0.0, 14.86], [0.0, 2.06, 16.31], [0.0, 0.0, 17.04], [1.78, 1.03, 17.77], [0.0, 0.0, 19.22], [1.78, 1.03, 19.95], [0.0, 2.06, 20.67], [1.81, 1.04, 22.15], [0.0, 2.06, 22.88], [-0.0, 0.01, 23.57], [-0.0, 2.0, 25.04], [7.12, 0.0, 25.74], [1.84, 1.06, 26.56], [-1.78, 5.14, 7.53], [5.34, 3.08, 8.33], [0.0, 4.11, 9.06], [5.34, 3.08, 10.47], [-0.01, 4.11, 11.21], [-1.78, 5.14, 11.94], [0.0, 4.11, 13.4], [-1.78, 5.14, 14.13], [-1.78, 3.09, 14.86], [-1.78, 5.14, 16.31], [-1.78, 3.09, 17.04], [0.0, 4.11, 17.77], [-1.78, 3.09, 19.22], [0.0, 4.11, 19.95], [-1.78, 5.14, 20.67], [0.0, 4.12, 22.12], [-1.78, 5.14, 22.88], [-1.74, 3.11, 23.63], [-1.84, 5.17, 25.04], [5.33, 3.08, 25.75], [-0.0, 4.12, 26.46], [3.56, 2.06, 7.53], [-0.0, 6.16, 8.33], [5.34, 1.03, 9.06], [0.0, 6.17, 10.47], [5.34, 1.03, 11.21], [3.56, 2.06, 11.94], [5.34, 1.03, 13.4], [3.56, 2.06, 14.13], [3.56, 0.0, 14.86], [3.56, 2.06, 16.31], [3.56, 0.0, 17.04], [5.34, 1.03, 17.77], [3.56, 0.0, 19.22], [5.34, 1.03, 19.95], [3.56, 2.06, 20.67], [5.32, 1.04, 22.16], [3.56, 2.06, 22.86], [-0.0, 6.12, 23.64], [3.57, 2.06, 24.96], [3.56, 0.02, 25.76], [5.3, 1.05, 26.56], [1.78, 5.14, 7.53], [1.78, 3.08, 8.33], [3.56, 4.11, 9.06], [1.78, 3.08, 10.47], [3.56, 4.11, 11.21], [1.78, 5.14, 11.94], [3.56, 4.11, 13.4], [1.78, 5.14, 14.13], [1.78, 3.09, 14.86], [1.78, 5.14, 16.31], [1.78, 3.09, 17.04], [3.56, 4.11, 17.77], [1.78, 3.09, 19.22], [3.56, 4.11, 19.95], [1.78, 5.14, 20.67], [3.56, 4.09, 22.16], [1.78, 5.14, 22.88], [1.74, 3.1, 23.63], [1.84, 5.17, 25.03], [1.8, 3.08, 25.76], [3.56, 4.05, 26.56], [-2.15, 3.86, 56.47], [2.6, 3.86, 54.98], [-3.33, 5.92, 53.15], [-2.15, 3.86, 51.3], [-0.96, 5.92, 49.53], [-3.34, 5.92, 46.52], [-2.15, 3.86, 45.01], [-0.96, 5.92, 43.2], [-3.34, 5.92, 41.35], [-2.15, 3.86, 39.58], [-0.97, 5.92, 36.57], [-3.34, 5.92, 35.06], [-2.14, 3.86, 33.23], [-0.96, 1.8, 31.39], [-3.35, 5.92, 29.61], [1.41, 5.92, 56.47], [-0.96, 5.92, 54.98], [3.79, 1.81, 53.15], [1.41, 5.92, 51.3], [-0.96, 1.8, 49.53], [3.78, 1.81, 46.52], [1.41, 5.92, 45.01], [-0.96, 1.8, 43.2], [3.79, 1.8, 41.35], [1.41, 5.92, 39.58], [-0.97, 1.81, 36.57], [3.79, 1.81, 35.06], [1.4, 5.92, 33.23], [2.6, 3.86, 31.39], [3.78, 1.81, 29.62], [1.41, 1.81, 56.47], [-0.96, 1.8, 54.98], [0.23, 3.86, 53.15], [1.41, 1.8, 51.3], [2.6, 3.86, 49.53], [0.22, 3.86, 46.52], [1.41, 1.81, 45.01], [2.6, 3.86, 43.2], [0.22, 3.86, 41.35], [1.41, 1.8, 39.58], [2.6, 3.86, 36.57], [0.22, 3.86, 35.06], [1.42, 1.81, 33.22], [-0.96, 5.93, 31.41], [0.23, 3.85, 29.64]], "largest_force_eV_per_A": 0.074}, "notes_on_the_results": {"warnings": ["The slab of Sb₂TeSe₂ carries a field, by which its levels are put 0.78 eV lower at the interface than in its middle. The values are less sure for that.", "In the slab of Sb₂TeSe₂, the elements' potentials have shifted from the bulk's by amounts that differ by 0.33 eV, and their mean places its edges.", "Alone, the slab of Sb₂TeSe₂ has states deep in its gap, as a face that isn't fully reconstructed does. Its bare levels, the dipole and the work may therefore be far from a real surface's, and so may the line-up where the crystals hardly bond.", "Spin–orbit coupling may close or invert Sb₂TeSe₂'s gap, so its edges may be out by a few tenths of an eV.", "The comparison with measurements had no search of the whole zone, and took every spin–orbit shift from r²SCAN, so it doesn't test how the edges of Sb₂TeSe₂ are found here."], "why_null": "Values of bare_ionisation_energy_eV and bare_electron_affinity_eV that aren't known to be sound are left out."}, "run_times": ["structure search with the learned potential PET-MAD and D3 (129 atoms): 253 s on 16 vCPUs (AMD EPYC).", "r²SCAN+rVV10 potentials and edges of a bulk crystal in our DFT code, 2 runs (3 to 5 atoms): 6 to 7 s each on 16 vCPUs (AMD EPYC, Intel Xeon).", "HSE06 band edges of a bulk crystal in our DFT code, 2 runs (3 to 5 atoms): 8 to 21 s each on 16 vCPUs (Intel Xeon).", "r²SCAN+rVV10 relaxation of a slab in our DFT code, 3 runs (45 to 129 atoms): 63 to 1,006 s each on 16 vCPUs (AMD EPYC).", "r²SCAN+rVV10 single point of a slab in our DFT code, 3 runs (45 to 129 atoms): 75 to 369 s each on 16 vCPUs (AMD EPYC, Intel Xeon).", "HSE06 band edges of HfO₂, at listed points and over the zone, in our DFT code (3 atoms): 7 s on 16 vCPUs (Intel Xeon).", "HSE06 band edges of Sb₂TeSe₂, at listed points and over the zone, in our DFT code (5 atoms): 22 s on 16 vCPUs (Intel Xeon).", "HSE06 band edges of Sb₂TeSe₂ over the zone, without and with spin–orbit coupling, each started from r²SCAN, in our DFT code (5 atoms): 251 s on 16 vCPUs (Intel Xeon)."]}